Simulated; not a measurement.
{"formula": "ScZn3P3", "space_group": "P6_3/mmc", "property": "phonon spectrum", "method": {"name": "harmonic phonons by finite displacements in r²SCAN", "program": "Our DFT code for the forces and phonopy 4.13 for the interpolation, with our own scripts for the force constants and sums", "known_error": "In our tests of r²SCAN, 11 of 136 crystals with a measured structure had an imaginary mode, and in 7 crystals whose lowest mode was at 20i to 73i cm⁻¹, VASP's lay within 9 cm⁻¹ of it."}, "notes": ["The force constants are from frozen waves at 4 distinct wavevectors, on a superlattice that is at least 7 Å across.", "The LO–TO splitting is from Born charges and ε∞ found by perturbation theory in our DFT code with r²SCAN.", "The optical frequencies at Γ are without the shift of the longitudinal modes.", "The zone's boundary is listed only where a wave doubles the cell.", "The dispersion's lines are in the reciprocal axes of the conventional cell, and run from Γ up to the wave that doubles the primitive cell. A point with * is interpolated, which is least sure for the lowest branches, and can make a real mode imaginary. At ζ = 0 the longitudinal modes have their shift for that direction. On a superlattice under 10 Å across, a low mode with * can be off by half or more, as one was in our test of HfVGe. A mode with * that lies below the lowest calculated one may be the interpolation's own error.", "A negative frequency is an imaginary one."], "caution": "Some of these results are doubtful; see the notes after them.", "structure": {"cell": {"a": 3.906, "c": 19.37}, "sites": [["Sc", "2a", 0, 0, 0], ["Zn", "2c", "1/3", "2/3", 0.25], ["Zn", "4f", "1/3", "2/3", 0.6263], ["P", "2d", "1/3", "2/3", 0.75], ["P", "4f", "1/3", "2/3", 0.079]], "relaxed_in": "r²SCAN", "starting_structure": "a guess, made by putting other elements into another crystal's structure, and relaxing or resizing it with learned potentials"}, "values": {"has_imaginary_modes": true, "most_imaginary_frequency_cm-1": -17, "most_imaginary_at": "Γ", "highest_frequency_cm-1": 420, "optical_frequencies_at_gamma_cm-1": [-17, 9, 9, 9, 9, 34, 41, 41, 79, 79, 89, 89, 101, 109, 136, 136, 137, 137, 173, 179, 208, 234, 240, 240, 241, 241, 266, 266, 266, 266, 275, 276, 310, 339, 343, 389, 389, 389, 389], "highest_longitudinal_frequency_at_gamma_cm-1": 398, "frequencies_at_zone_boundary_cm-1": {"A": [8, 8, 8, 8, 28, 28, 28, 28, 32, 32, 56, 56, 85, 85, 85, 85, 137, 137, 137, 137, 147, 147, 202, 202, 240, 240, 240, 240, 266, 266, 266, 266, 275, 275, 308, 308, 344, 344, 389, 389, 389, 389], "M": [43, 44, 55, 55, 77, 86, 91, 93, 95, 100, 107, 120, 130, 131, 131, 131, 137, 145, 152, 153, 219, 219, 228, 231, 233, 233, 252, 253, 265, 265, 273, 274, 295, 300, 316, 321, 336, 337, 390, 390, 404, 404], "L": [44, 44, 55, 55, 84, 84, 87, 87, 98, 98, 113, 113, 130, 130, 131, 131, 143, 143, 151, 151, 219, 219, 229, 229, 233, 233, 253, 253, 265, 265, 274, 274, 297, 297, 319, 319, 336, 336, 390, 390, 404, 404]}, "dispersion_cm-1": {"(ζ, 0, 0)": {"ζ = 0": [-17, 0, 0, 0, 9, 9, 9, 11, 34, 41, 41, 79, 79, 89, 89, 101, 109, 136, 137, 137, 143, 173, 179, 208, 234, 240, 240, 241, 266, 266, 266, 266, 275, 276, 310, 321, 339, 343, 389, 389, 389, 398], "ζ = 1/12*": [-18, 17, 17, 18, 25, 32, 49, 52, 56, 57, 62, 80, 80, 90, 94, 101, 115, 134, 135, 141, 144, 176, 179, 201, 233, 242, 242, 243, 266, 267, 270, 271, 271, 282, 300, 324, 336, 343, 390, 390, 392, 398], "ζ = 1/4*": [18, 22, 41, 42, 68, 76, 80, 83, 88, 93, 93, 113, 114, 124, 127, 128, 133, 136, 160, 162, 169, 183, 189, 200, 227, 238, 245, 252, 255, 256, 267, 267, 288, 298, 302, 321, 333, 342, 395, 396, 397, 397], "ζ = 1/2": [43, 44, 55, 55, 77, 86, 91, 93, 95, 100, 107, 120, 130, 131, 131, 131, 137, 145, 152, 153, 219, 219, 228, 231, 233, 233, 252, 253, 265, 265, 273, 274, 295, 300, 316, 321, 336, 337, 390, 390, 404, 404]}, "(ζ, ζ, 0)": {"ζ = 0": [-17, 0, 0, 0, 9, 9, 9, 11, 34, 41, 41, 79, 79, 89, 89, 101, 109, 136, 137, 137, 143, 173, 179, 208, 234, 240, 240, 241, 266, 266, 266, 266, 275, 276, 310, 321, 339, 343, 389, 389, 389, 398], "ζ = 1/24*": [-18, 16, 17, 21, 22, 28, 43, 49, 49, 50, 58, 79, 80, 90, 93, 101, 114, 135, 136, 142, 143, 175, 179, 203, 233, 242, 242, 242, 266, 267, 270, 270, 272, 280, 302, 323, 337, 343, 390, 390, 391, 398], "ζ = 1/3*": [45, 45, 84, 84, 106, 106, 110, 113, 116, 116, 120, 120, 120, 127, 129, 134, 145, 145, 188, 188, 191, 191, 231, 231, 235, 235, 236, 236, 292, 292, 298, 301, 301, 301, 306, 307, 308, 308, 370, 370, 420, 420], "ζ = 1/2": [43, 44, 55, 55, 77, 86, 91, 93, 95, 100, 107, 120, 130, 131, 131, 131, 137, 145, 152, 153, 219, 219, 228, 231, 233, 233, 252, 253, 265, 265, 273, 274, 295, 300, 316, 321, 336, 337, 390, 390, 404, 404]}, "(0, 0, ζ)": {"ζ = 0": [0, 0, 0, 9, 9, 9, 9, 34, 36, 41, 41, 79, 79, 89, 89, 101, 109, 136, 136, 137, 137, 173, 188, 208, 240, 240, 241, 241, 266, 266, 266, 266, 275, 276, 306, 310, 343, 345, 389, 389, 389, 389], "ζ = 1/4*": [8, 8, 9, 9, 15, 15, 24, 34, 37, 37, 39, 81, 81, 81, 88, 88, 127, 136, 136, 137, 137, 163, 194, 207, 240, 240, 241, 241, 266, 266, 266, 266, 275, 275, 307, 309, 343, 344, 389, 389, 389, 389], "ζ = 1/2": [8, 8, 8, 8, 28, 28, 28, 28, 32, 32, 56, 56, 85, 85, 85, 85, 137, 137, 137, 137, 147, 147, 202, 202, 240, 240, 240, 240, 266, 266, 266, 266, 275, 275, 308, 308, 344, 344, 389, 389, 389, 389]}}, "density_of_states": {"bin_width_cm-1": 25, "percent_of_modes": [1, 5, 4, 11, 11, 11, 4, 3, 4, 10, 7, 8, 6, 4, 0, 6, 3], "percent_imaginary": 0.3}, "mean_frequency_cm-1": null, "zero_point_energy_meV_per_atom": null, "vibrational_entropy_J_per_K_mol_atoms": null, "isochoric_heat_capacity_J_per_K_mol_atoms": null}, "ground_state": {"method": "r²SCAN", "program": "our DFT code", "energy_above_hull_meV_per_atom": 16, "magnetic_order": "none"}, "notes_on_the_results": {"notes": ["There are imaginary modes at 1 of the 4 wavevectors that were calculated. The lowest calculated mode is 17i cm⁻¹ at Γ. It has 87% of its kinetic energy on Zn and 11% on P, and moves the atoms mostly along c. Zn moves furthest. So the crystal would probably distort at 0 K, unless zero-point motion prevents it. Heat can make such a structure stable, which harmonic phonons can't show.", "The sums over the modes don't count as values, since they need every mode to be real. With every imaginary mode, which is 0.3% of all, taken as a real one of the same size, the sums over the zone give a mean frequency of 198 cm⁻¹, a zero-point energy of 36.9 meV per atom, and at 298 K an entropy of 32.1 and a heat capacity of 22.7 J/(K·mol of atoms). The lowest gap in the spectrum runs from 345 to 370 cm⁻¹.", "The remaining notes are on the crystal's structure and ground state.", "In r²SCAN, a gap as narrow as this crystal's is often half the real one, or less."]}, "run_times": {"this_property": ["Our DFT code, r²SCAN single point (14 atoms, 432 k-points): 28 s on 4 vCPUs (AMD EPYC).", "Our DFT code, r²SCAN single point, 29 runs: from 34 s (14 atoms, 432 k-points) to 1.8 min (28 atoms, 216 k-points) on 16 vCPUs, summing to 37 min.", "Our DFT code, r²SCAN DFPT permittivity and Born charges with their ground state (14 atoms, 200 k-points, further k-points of its own for the field's response): 52 s on 16 vCPUs (AMD EPYC).", "phonopy, phonon spectrum and thermal properties from given force constants (14 atoms): 2 s on 4 vCPUs (AMD EPYC).", "phonopy, phonon density of states from given force constants (14 atoms): 2 s on 4 vCPUs (AMD EPYC).", "phonopy, phonon dispersion from given force constants (14 atoms): 2 s on 4 vCPUs (AMD EPYC).", "Together these used 10 vCPU-hours."]}}